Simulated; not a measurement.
{"reaction": "Hf(N(CH3)2)4 + N2H4 → Hf(N(CH3)2)3(NH2NH) + HN(CH3)2", "what": "Protolysis in the gas: the NH2NH of N2H4 takes the place of N(CH3)2 on Hf, and that leaves with its H.", "about": "One reaction of two uncharged molecules in the gas. The first is a precursor for atomic layer or chemical vapour deposition, a fragment of one or the product of its earlier exchanges, and the other a co-reactant, etchant, by-product or radical that it may meet. Such reactions run where doses overlap, and are only analogues of those on a surface. The reaction was listed by rule, so the same pair may react faster in another way, and its molecules may never have been made. Each is taken as a monomer, though some, such as BH3 and many of Al's, dimerise. Formulas show which atoms are joined, and no multiple bonds.", "method": {"program": "PySCF 2.15.1, in Gaussian basis sets with density fitting. Elements beyond Kr have scalar-relativistic core potentials, and lighter ones no relativity.", "search": "The learned potential OrbMol-v2 searched each molecule's shapes, conformers and spins. It sought the path from random guesses with the bonds half made, and by drawing the free molecules together, and followed each saddle down on both sides. Isomers of one complex are taken to interconvert freely.", "structures": "The lowest few forms of each molecule and the lowest path's saddles were relaxed in ωB97X-D3(BJ), in def2-TZVP with def2-SVP on C and H. So were that path's intermediates, and the reactants' complex and the deepest one where the potential binds them by over 34 kJ/mol, in one whole spin. That functional also gave the harmonic vibrations (by finite differences), the dipoles, the Mayer bond orders and the Hirshfeld charges, whose free atoms are spherical, spin-restricted Hartree–Fock ones.", "energies": "Single points on those structures in def2-TZVPD, with no counterpoise correction. ωB97M-V is the main method, and each molecule has the spin that is lowest in it. Open shells are unrestricted, and so is a singlet saddle, pair's complex or molecule with a partly filled d shell, where ωB97X-D3(BJ) finds that lower. Those states were tested for stability only in that functional, from which the others start. The d⁰ molecules of Cr, Ru and Os were tested too, unless a doubt says otherwise, but are taken as open shells only where all four functionals prefer that by 8 kJ/mol or more, since exact exchange favours it. Other singlet molecules are restricted and untested. r²SCAN has no exact exchange, and usually puts barriers too low. Spin–orbit coupling is left out, but for the levels of free O, OH and halogen atoms, which are from separate first-order PBE0 runs in our DFT code.", "thermal_terms": "Ideal gases at 1 bar, of rigid rotors with unscaled harmonic vibrations, each in one conformer. The entropy of modes under about 100 cm⁻¹ is damped by Grimme's formula. All the methods share these terms.", "rates": "Transition-state theory from the free reactants over each saddle, with Eckart's tunnelling. That is in series with their meeting, as hard spheres 5 Å across, and with the products' parting, by detailed balance with such a meeting (or for a single product, with its falling apart at kT/h). They're forward rates, in the limit of high pressure, with any complex in a steady state. An error of 10 kJ/mol changes one eightfold at 300 °C. The shared entropies' error can be tenfold too, and isn't in the spread."}, "known_errors": ["Against measurements on small molecules, ωB97M-V missed three of our five marks. Its reaction enthalpies are off by 7 kJ/mol on average (8%) in 27 cases with no transition metal, which passed, and by 20 (24%) in 14 with one, which missed. Its 16 rates of abstraction are off threefold on average, which passed. Its 12 other rates are off twentyfold, and their changes between like cases by 106%, which missed. The worst are its only two of transition metals: Ti(NMe2)4 with NH3 is ten million times too slow, for no known reason, and Fe(CO)4 with H2, which changes spin, 20,000 times too fast. Its 20 activation energies are off by 7 kJ/mol (42%), which missed. In that order CCSD(T), which lacks that Ti case, is off by 6%, 16%, elevenfold, eightfold and 21%. Four more cases have no calculated rate. Nearly all the rates are of silanes and germanes, and none is of Mo, W, Ru, Rh or Ir, nor of an exchange between centres, a silylation, an addition to an oxo or a transfer of O.", "In 47 random cases with a rate, most of them small, a separate search from other random starts gave one over ten times higher in 1 (2%), by 300,000 times, and over ten times lower in 2.", "DFT refines only the potential's lowest saddle for a stage, unless that fails. "], "molecules": {"Hf(N(CH3)2)4": {"spin": "singlet", "reacting_bonds": ["Hf–N 2.05 Å, order 1.04"], "charges_e": ["Hf +0.70"], "dipole_D": 0.01, "symmetry_number": 2}, "N2H4": {"spin": "singlet", "reacting_bonds": ["H–N 1.02 Å, order 0.99"], "dipole_D": 2.04, "symmetry_number": 2}, "Hf(N(CH3)2)3(NH2NH)": {"spin": "singlet", "reacting_bonds": ["Hf–N 2.06 Å, order 0.93; summed over that group's 2 donor atoms, 1.20"], "charges_e": ["Hf +0.68"], "dipole_D": 2.67, "symmetry_number": 1}, "HN(CH3)2": {"spin": "singlet", "reacting_bonds": ["H–N 1.01 Å, order 0.98"], "dipole_D": 1.07, "symmetry_number": 1}}, "reaction_enthalpy_at_298_K_kJ_mol": {"ωB97M-V": -29.1, "PW6B95-D3(BJ)": -27.1, "PBE0-D3(BJ)": -24.3, "r²SCAN-D4": -27.6, "range": "4.8 kJ/mol, 18% of their mean size", "signs": "agree"}, "of_which_zero_point_kJ_mol": 2.7, "reaction_entropy_at_298_K_J_mol_K": 8.0, "ωB97M-V_reaction_free_energy_at_1_bar_kJ_mol": {"100 °C": -32.7, "200 °C": -34.5, "300 °C": -36.4, "400 °C": -38.5}, "paths": [{"whole_spin": "singlet", "tries": 224, "path": "The lowest found. A lower one may exist.", "stages": [{"saddle_between": "the reactants' complex and the products' complex, by descents on the potential, whose saddle is like this one", "imaginary_mode_cm-1": "1133i", "enthalpy_over_the_free_reactants_at_298_K_kJ_mol": {"ωB97M-V": -26.0, "PW6B95-D3(BJ)": -20.0, "PBE0-D3(BJ)": -23.6, "r²SCAN-D4": -31.2, "range": "11.2 kJ/mol, 44% of their mean size", "signs": "agree"}, "of_which_zero_point_kJ_mol": -0.2, "entropy_at_298_K_J_mol_K": -202.2, "parting": ["Hf–N 2.28 Å, order 0.55", "H–N 1.22 Å, order 0.53"], "forming": ["Hf–N 2.35 Å, order 0.46; summed over that group's 2 donor atoms, 0.73", "H–N 1.36 Å, order 0.38"], "charge_on_the_first_reactants_atoms_e": -0.13, "structure_Å": "Hf 0.00 0.00 0.00; C -0.88 2.65 -1.17; H -0.70 1.97 -2.02; H -0.14 3.47 -1.26; H -1.88 3.09 -1.31; N -0.77 1.94 0.09; C -0.98 2.83 1.20; H -0.85 2.30 2.16; H -2.00 3.27 1.19; H -0.27 3.68 1.19; C 2.92 -0.41 -0.73; H 3.78 -0.53 -0.04; H 2.44 -1.40 -0.84; H 3.33 -0.14 -1.73; N 1.96 0.57 -0.26; C 2.56 1.88 -0.14; H 1.81 2.61 0.21; H 2.96 2.24 -1.11; H 3.40 1.89 0.58; C 1.67 -1.81 2.09; H 2.62 -1.98 1.55; H 1.74 -0.82 2.57; H 1.61 -2.57 2.90; N 0.51 -1.87 1.21; C 0.35 -3.18 0.62; H 0.26 -3.98 1.38; H 1.20 -3.45 -0.04; H -0.56 -3.21 0.00; C 0.31 -0.42 -3.04; H -0.31 0.10 -3.80; H 1.14 0.26 -2.78; H 0.74 -1.31 -3.53; N -0.46 -0.76 -1.86; C -1.57 -1.62 -2.22; H -2.26 -1.14 -2.94; H -1.23 -2.57 -2.69; H -2.16 -1.89 -1.33; N -1.24 -0.31 1.97; H -0.49 -1.28 1.92; H -1.66 0.11 2.79; N -2.17 -0.61 0.94; H -2.77 -1.41 1.15; H -2.73 0.20 0.71"}], "lowest_complexes_found": [{"what": "the products' complex", "enthalpy_over_the_free_reactants_at_298_K_kJ_mol": {"ωB97M-V": -94.4, "PW6B95-D3(BJ)": -87.9, "PBE0-D3(BJ)": -79.8, "r²SCAN-D4": -86.1, "range": "14.6 kJ/mol, 17% of their mean size", "signs": "agree"}, "entropy_at_298_K_J_mol_K": -192.4, "parting": ["Hf–N 2.49 Å, order 0.27", "H–N 3.02 Å, order 0.00"], "forming": ["Hf–N 2.12 Å, order 0.86; summed over that group's 2 donor atoms, 1.23", "H–N 1.01 Å, order 0.94"], "charge_on_the_first_reactants_atoms_e": -0.01}, {"what": "the reactants' complex", "enthalpy_over_the_free_reactants_at_298_K_kJ_mol": {"ωB97M-V": -58.7, "PW6B95-D3(BJ)": -53.1, "PBE0-D3(BJ)": -52.5, "r²SCAN-D4": -54.8, "range": "6.2 kJ/mol, 11% of their mean size", "signs": "agree"}, "entropy_at_298_K_J_mol_K": -175.1, "parting": ["Hf–N 2.08 Å, order 0.94", "H–N 1.02 Å, order 0.98"], "forming": ["Hf–N 2.52 Å, order 0.28; summed over that group's 2 donor atoms, 0.31", "H–N 2.23 Å, order 0.00"], "charge_on_the_first_reactants_atoms_e": -0.17}]}], "rates": {"°C": [100, 200, 300, 400], "log10_rate_constant_cm3_per_molecule_and_s": {"ωB97M-V": [-13.2, -13.6, -13.9, -14.0], "PW6B95-D3(BJ)": [-14.0, -14.3, -14.4, -14.4], "PBE0-D3(BJ)": [-13.5, -13.9, -14.1, -14.2], "r²SCAN-D4": [-12.5, -13.1, -13.4, -13.6], "range": [1.5, 1.2, 1.0, 0.8]}, "ωB97M-V_log10_chance_per_collision": [-3.8, -4.3, -4.6, -4.7], "ωB97M-V_limited_at_300_°C_by": "a saddle", "ωB97M-V_tunnelling_factor_at_the_highest_saddle": [1.0, 1.0, 1.0, 1.0]}, "doubts": ["Some of these results are doubtful; see the notes after them."], "notes_on_the_results": {"doubts": ["Its highest saddle lies below the free reactants in electronic energy, where transition-state theory overstates the rate. No barrier was sought on the way into the complex before it."]}, "run_times": ["search over shapes, conformers and spins, with the learned potential OrbMol-v2, 2 runs (33 to 37 atoms): 129 to 169 s each on 16 vCPUs (AMD EPYC, Intel Xeon).", "ωB97X-D3(BJ) relaxations and vibrations, and single points in four functionals, in PySCF, 2 runs (33 to 37 atoms): 4,917 to 4,979 s each on 16 vCPUs (Intel Xeon).", "search over shapes, conformers and spins, with the learned potential OrbMol-v2, 2 runs (6 to 10 atoms): 16 to 25 s each on 4 vCPUs (AMD EPYC).", "ωB97X-D3(BJ) relaxations and vibrations, and single points in four functionals, in PySCF, 2 runs (6 to 10 atoms): 35 to 95 s each on 4 vCPUs (AMD EPYC).", "search for a reaction's path, with the learned potential OrbMol-v2 (43 atoms): 4,256 s on 16 vCPUs (AMD EPYC).", "ωB97X-D3(BJ) saddle search and vibrations, and single points in four functionals, in PySCF (43 atoms): 10,640 s on 32 vCPUs (Intel Xeon).", "ωB97X-D3(BJ) relaxation of a complex, its vibrations, and single points in four functionals, in PySCF, 2 runs (43 atoms): 5,063 to 7,492 s each on 32 vCPUs (AMD EPYC).", "search for a reaction's path, with the learned potential OrbMol-v2 (43 atoms): 2,311 s on 32 vCPUs (AMD EPYC)."]}